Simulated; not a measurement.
{"title": "Diffusion of Pd through Ti₂AlC, as an interstitial", "series": ["Guests in Ti₂AlC, between the sites", "Pd in conducting carbides, between the sites"], "method": "Plane-wave PAW DFT in our DFT code, in a neutral periodic cell of the ideal crystal, of fixed size, at 0 K, with no zero-point energy or spin–orbit coupling. The learned potential PET-OMat-S 1.0 proposed starting structures, and gives none of the values. r²SCAN relaxed them with quicker settings: a 2×2×2 k-mesh, a smearing of 0.2 eV, coarser grids, larger cores for a host's late metals, and plane waves that fade out around 390 eV. r²SCAN's energies are single points at those structures, on a 6×6×5 mesh (interpolated from a coarser one) with that cutoff at 390 eV and a search for lower electronic and magnetic states, and are extrapolated from a smearing of 0.1 eV to none. PBEsol, RPBE and optB86b-vdW gave single points on the coarse mesh, with spin only where r²SCAN has moments and with those structures stretched to each one's own lattice, and take r²SCAN's correction for the mesh.", "search": "The potential found 23 forms and tried 82 paths between them. r²SCAN then made 19 relaxations, screened the saddles that could matter by single points, and made 6 climbing-image elastic bands, from bent starts. No saddle's vibrations were calculated. The search lets the guest push out a host atom that stays near, but adds no other defect to the ideal crystal. This is diffusion through the perfect lattice, while in a real film grain boundaries are often much faster.", "definitions": "The migration barrier is the highest saddle of the lowest path found on which the guest can travel without end, over the defect's lowest form. The highest saddle over the guest's own element is the solution energy plus the barrier. The guest comes from face-centred cubic Pd. The host's formation energy takes its carbon from diamond. A relaxation volume is by how much the defect would swell the crystal at a fixed shape (which the bulk modulus also assumes), and directions are on the conventional cell's three axes.", "known_errors": "Interstitials' barriers in compounds haven't been checked against measurements. In tests, a final mesh 1.6 times as dense moved 9 barriers by 0.01 eV on average (0.4% of their size, and 0.03 eV at most), and 21 vacancies' formation energies by 0.03 eV on average (1.4% of their size, and 0.13 eV at most). Cells of twice the size moved 14 barriers by 0.09 eV on average (3.0% of their size, and 0.39 eV at most), and 12 vacancies' formation energies by 0.07 eV on average (2.3% of their size, and 0.29 eV at most). VASP in our DFT code's place moved 7 barriers by 0.01 eV on average (0.3% of their size, and 0.02 eV at most), and 4 vacancies' formation energies by 0.01 eV on average (0.3% of their size, and 0.02 eV at most). The search can miss a lower path or form. Of 53 routes that a test searched again, twice as hard and with other potentials, 4 ended with a saddle or a resting form over 0.1 eV lower, and 2 with one that much higher, by up to 23% of the barrier. ", "host": {"name": "Ti₂AlC", "structure": "layered MAX phase", "space_group": "P6_3/mmc (194)", "r²SCAN lattice constants, Å": [3.055, 3.055, 13.717], "r²SCAN bulk modulus, GPa": 147, "supercell": "128 sites, at least 12.22 Å from their images", "formation energy, eV per atom": {"r²SCAN": -0.83, "PBEsol": -0.77, "RPBE": -0.74, "optB86b-vdW": -0.77}, "r²SCAN mean Bader charges, e": {"Ti": 1.45, "Al": -0.82, "C": -2.07}}, "values": {"migration barrier, eV": {"r²SCAN": 0.49, "PBEsol": 0.47, "RPBE": 0.44, "optB86b-vdW": 0.45}, "solution energy, eV": {"r²SCAN": -0.26, "PBEsol": -0.18, "RPBE": -0.17, "optB86b-vdW": -0.18}, "highest saddle over the guest's own element, eV": {"r²SCAN": 0.22, "PBEsol": 0.29, "RPBE": 0.28, "optB86b-vdW": 0.27}, "directions": "That barrier is for travel within the (0 0 1) plane or any equivalent.", "migration barrier in all three dimensions (an upper bound), eV": {"r²SCAN": 7.85, "PBEsol": 7.39, "RPBE": 7.29, "optB86b-vdW": 7.41}, "agreement": "r²SCAN, PBEsol, RPBE and optB86b-vdW put the migration barrier from 0.44 to 0.49 eV, a spread of 10% of r²SCAN's value."}, "rates": {"about": "Each is log₁₀ of a rate in s⁻¹, as ν exp(−E/kT) with that functional's energy. ν is 1.5 THz, the frequency in a sine-shaped well of the limiting hop's r²SCAN height, length and mass. That leaves out the entropy and the number of equivalent hops, which can add two or more decades, and an error of 0.1 eV is 0.75 decades at 400 °C.", "one interstitial's passages over the highest saddle": {"100 °C": {"r²SCAN": 5.6, "PBEsol": 5.8, "RPBE": 6.2, "optB86b-vdW": 6.1}, "400 °C": {"r²SCAN": 8.5, "PBEsol": 8.6, "RPBE": 8.9, "optB86b-vdW": 8.8}, "800 °C": {"r²SCAN": 9.9, "PBEsol": 10.0, "RPBE": 10.1, "optB86b-vdW": 10.1}}}, "the lowest form, in r²SCAN": {"form": "The guest lies off the sites, 1.75 Å from the nearest.", "guest's nearest atoms' distances, Å": {"Al": [2.29, 2.29, 2.29], "Ti": [2.87, 2.87, 2.87, 2.87, 2.88, 2.88]}, "guest's Bader charge, e": -2.95, "guest's Bader volume, Å³": 28.1, "guest's moment, μB": 0.0, "relaxation volume, Å³": 13.1, "atoms around the guest (x y z from it, Å)": "Al 0.00 -2.29 0.00; Al -1.96 1.19 0.00; Al 1.97 1.18 0.00; Ti -1.53 -0.88 -2.26; Ti -1.53 -0.87 2.26; Ti 1.53 -0.88 -2.26; Ti 1.53 -0.87 2.26; Ti 0.00 1.78 -2.26; Ti 0.00 1.78 2.26; C 0.00 0.01 -3.42; C 0.00 0.01 3.42"}, "the highest saddle, in r²SCAN": {"on a hop in which": "the guest moves 3.07 Å", "guest's nearest atoms' distances, Å": {"Al": [2.27, 2.54, 2.54], "Ti": [2.57, 2.57]}, "guest's moment, μB": 0.0, "relaxation volume, Å³": 12.3, "atoms around the guest (x y z from it, Å)": "Al -1.96 -1.15 0.00; Al 0.95 2.36 0.00; Al 2.52 -0.36 0.00; Ti 0.94 0.54 2.33; Ti 0.94 0.54 -2.33; Al 0.92 -2.96 0.00; Al -2.10 2.29 0.00; Ti -2.16 0.52 2.27; Ti -2.16 0.52 -2.27; Ti -0.63 -2.14 2.27; Ti -0.63 -2.14 -2.27"}, "path": {"about": "Energies here are r²SCAN's with the quicker settings, over form A, which is the lowest with the final ones. These hops can be repeated without end, and each round advances the guest by 2.65 Å along [2 1 0] on average.", "forms": {"A": {"energy, eV": 0.0, "form": "The guest lies off the sites, 1.75 Å from the nearest."}}, "hops": [{"from": "A", "to": "A", "in which": "the guest moves 3.07 Å", "top, eV": 0.48}]}, "run_times": ["r²SCAN relaxation of the perfect supercell, in our DFT code (128 atoms): 74 s on 16 vCPUs (AMD EPYC).", "r²SCAN single points at the full cutoff, on the fine mesh with a search for lower electronic states, and on the coarse mesh, in our DFT code (128 atoms): 352 s on 32 vCPUs (AMD EPYC).", "single points in PBEsol, RPBE, optB86b-vdW, in our DFT code (128 atoms): 175 s on 8 vCPUs (AMD EPYC).", "relaxations of a reference crystal or molecule in each functional, in our DFT code, 10 runs (1 to 8 atoms): 4 to 49 s each on 8 vCPUs (AMD EPYC, Intel Xeon).", "a search for forms and paths with the learned potential PET-OMat-S 1.0, which only proposes structures (129 atoms): 1,532 s on 8 vCPUs (AMD EPYC).", "a stretch of the search for the lowest path, which is many r²SCAN relaxations and elastic bands, in our DFT code (129 atoms): 273 s on one H100.", "r²SCAN single points at the full cutoff, on the fine mesh with a search for lower electronic states, and on the coarse mesh, in our DFT code, 3 runs (129 atoms): 31 to 48 s each on one H100.", "single points in PBEsol, RPBE, optB86b-vdW, in our DFT code (129 atoms): 29 s on one H100."]}